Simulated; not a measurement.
{"material": "I4/mmm Pr₂O₂Te(102) on Amm2 BaTiO₃(100)", "family": "junctions of semiconductors and insulators", "design": {"substrate": "BaTiO3 Amm2", "film": "Pr2O2Te", "fit": 1}, "method": "One abrupt interface between two stoichiometric slabs in vacuum, at 0 K, with the film strained to the substrate. Indices are on the axes of each space group's standard setting. Each crystal was relaxed beforehand in r²SCAN+rVV10 in VASP. The learned potential PET-MAD ranked its faces and endings, and with D3 chose the arrangement, and but for magnetic metals and some other magnets set the film's thinning and inner displacements and each slab's far face, which DFT holds as they are. r²SCAN+rVV10 in our DFT code (PAW, 480 eV, dipole correction) relaxed up to 6 Å on each side of the interface, and the same atoms of each slab alone, for up to three pairs of endings. The values are those of the pair with the highest work of separation less the cost of its two cuts, which is the potential's less what the bare slabs gain in DFT. Band edges are those of the unstrained bulk crystals in HSE06, plus any spin–orbit shift from r²SCAN in VASP, lined up by the atoms' potentials in each slab's middle, and followed to the interface along any field there.", "check_against_measurements": {"summary": "The valence offsets were compared with published measurements on 103 pairs, whatever face was measured, and the conduction offsets on 40, many of them derived from measured gaps. They were 0.91 and 0.93 eV off (root mean square). Half of the valence offsets were within 0.38 eV, but 19 missed by over 1 eV, and the worst by 3.9 eV. Sorted afterwards, those with a face that is said to be made neutral by a partly filled plane, or with a warning of a field, did no better than predicting no change, and those with a gap of over 6 eV were about 1.2 eV off. The work and the dipole are unchecked. About a fifth of the library was added after this comparison: most of its magnets, ordered alloys and semimetals, every crystal of over 24 atoms, and those with Pr, Nd or a noble gas.", "properties": {"valence offset": {"bar": "missed, with a mean error in a change of 0.92 eV, against a bar of 0.35 and 1.76 for predicting no change", "least_change_taken_as_resolved": "0.95 eV"}, "conduction offset": {"bar": "missed, with a mean error in a change of 0.70 eV, against a bar of 0.35 and 1.42 for predicting no change", "least_change_taken_as_resolved": "0.95 eV"}}}, "warnings": ["The 4f electrons of Pr are held in the core, as for a trivalent atom, by pslibrary's PAW files with an added f projector that was set by agreement with VASP.", "In real Pr₂O₂Te, 4f levels can lie inside this gap, which may then be narrower, and neither code has them.", "Nothing tests how far the two crystals would react in time, or whether this interface could be grown. Other faces, endings or oxygen contents can give very different values."], "substrate": {"formula": "BaTiO3", "space_group": "Amm2", "lattice_lengths_A": [3.972, 5.668, 5.683], "face": "(100)", "cells_in_the_ending": 1, "outer_planes_before_relaxing": "TiO₂, BaO at 2.0 Å", "on_the_relaxed_bare_face": "each element's outermost atom lies at a depth of 0.0 Å for O, 0.1 Å for Ti and 1.9 Å for Ba", "hse06_gap_eV": 3.52, "r2scan_rvv10_gap_without_spin_orbit_coupling_eV": 2.44, "spin_orbit_coupling_included": true, "bare_ionisation_energy_eV": 7.51, "bare_electron_affinity_eV": 4.0}, "film": {"formula": "Pr2O2Te", "space_group": "I4/mmm", "lattice_lengths_A": [4.078, 4.078, 12.969], "face": "(102)", "cells_in_the_ending": 1, "outer_planes_before_relaxing": "Pr, O₂Te at 0.6 Å, Pr at 1.3 Å, Pr at 1.7 Å", "on_the_relaxed_bare_face": "each element's outermost atom lies at a depth of 0.0 Å for Pr, 0.3 Å for O and 0.5 Å for Te", "note": "The lattice lengths are the unstrained crystal's, and the bare levels the strained film's.", "hse06_gap_eV": 2.25, "r2scan_rvv10_gap_without_spin_orbit_coupling_eV": 2.06, "spin_orbit_coupling_included": true, "bare_ionisation_energy_eV": 3.87, "bare_electron_affinity_eV": 1.62}, "fit": "1 cell of Pr₂O₂Te(102) on 4 of BaTiO₃(100), with [010] along [011], in 64.4 Å² and 155 atoms; the film is strained by +4.8% and −1.6% in the plane and −1.2% along its normal", "values": {"valence_offset_eV": 2.66, "conduction_offset_eV": 1.39, "work_of_separation_J_per_m2": 1.81, "shortest_distance_across_A": 1.87, "interface_dipole_eV": -0.98, "alignment": "staggered (type II), with the lower conduction edge in BaTiO₃ and the higher valence edge in Pr₂O₂Te"}, "standard_errors": {}, "definitions": {"valence_offset_eV": "The film's valence edge less the substrate's.", "conduction_offset_eV": "The film's conduction edge less the substrate's.", "work_of_separation_J_per_m2": "The energy to part the interface into two relaxed slabs, with the film still strained.", "shortest_distance_across_A": "The shortest distance between an atom of the substrate and one of the film.", "interface_dipole_eV": "How far joining raises the film's levels against the substrate's, from where a common vacuum level puts them."}, "search": ["the learned potential PET-MAD, with D3's dispersion, relaxed 32 placings of 2 pairs of endings, and has a work of separation of 1.75 J/m² for this one", "BaTiO₃ ends, before relaxing and in one cell of its face, in TiO₂, BaO at 2.0 Å", "Pr₂O₂Te ends, before relaxing and in one cell of its face, in Pr, O₂Te at 0.6 Å, Pr at 1.3 Å, Pr at 1.7 Å", "the potential has no spin, and was given La in place of Pr"], "other_endings": ["in the same DFT with BaTiO₃ ending in BaO, TiO₂ at 2.0 Å, which ranks 1.04 J/m² behind: valence offset +1.17 eV, conduction offset −0.10 eV, dipole +1.13 eV and work of separation 0.78 J/m², with a bare ionisation energy of 3.91 eV for BaTiO₃ and Pr–O nearest across (its joined cell's furthest atom, of Pr, moved 0.77 Å)"], "bonding": "shortest distance across 1.87 Å (O–Ti, the film's atom first); contacts within 1.17 times their covalent radii and 0.7 Å of both atoms' shortest: O–Ti 3.1 per nm² at 1.87–1.92 Å, Pr–O 9.3 per nm² at 2.37–2.74 Å, Te–Ti 1.6 per nm² at 2.83 Å", "structure": {"cell_A": [[4.013, 0.0, 0.0], [0.042, 16.054, 0.0], [0.0, 0.0, 51.2]], "symbols": "Ba O Ti O O Ba O Ti O O Ba O Ti O O Ba O Ti O O Ba O Ti O O Ba O Ti O O Ba O Ti O O Ba O Ti O O Ba O Ti O O Ba O Ti O O Ba O Ti O O Ba O Ti O O Ba O Ti O O Ba O Ti O O Ba O Ti O O Ba O Ti O O Ba O Ti O O Ba O Ti O O Ba O Ti O O Ba O Ti O O Pr O O Te Pr Pr O O Te Pr Pr O O Te Pr Pr O O Te Pr Pr O O Te Pr Pr O O Te Pr Pr O O Te Pr Pr O O Te Pr Pr O O Te Pr Pr O O Te Pr Pr O O Te Pr", "substrate_atoms": 100, "positions_from_the_learned_potential_A": [[0.05, 16.05, 6.84], [2.07, 2.06, 6.79], [1.98, 1.97, 8.68], [2.05, 0.07, 8.7], [0.07, 2.05, 8.7], [0.01, 0.0, 10.73], [2.07, 2.06, 10.73], [1.97, 1.97, 12.7], [2.06, 0.08, 12.7], [0.09, 2.06, 12.7], [0.01, 0.01, 14.68], [2.07, 2.06, 14.68], [1.97, 1.97, 16.67], [2.06, 0.08, 16.67], [0.09, 2.06, 16.67], [0.01, 0.01, 18.65], [2.07, 2.06, 18.65], [1.96, 1.96, 20.58], [2.06, 0.1, 20.64], [0.1, 2.08, 20.62], [0.06, 16.02, 22.57], [2.09, 2.12, 22.56], [1.95, 2.07, 24.43], [2.09, 0.19, 24.58], [0.12, 2.02, 24.54], [0.02, 4.01, 6.84], [2.08, 6.08, 6.79], [1.99, 5.99, 8.68], [2.06, 4.08, 8.7], [0.08, 6.06, 8.7], [0.02, 4.02, 10.73], [2.08, 6.08, 10.73], [1.98, 5.98, 12.7], [2.07, 4.09, 12.7], [0.1, 6.07, 12.7], [0.02, 4.02, 14.68], [2.08, 6.08, 14.68], [1.98, 5.98, 16.67], [2.07, 4.09, 16.67], [0.1, 6.07, 16.67], [0.02, 4.02, 18.65], [2.08, 6.08, 18.65], [1.98, 6.01, 20.61], [2.08, 4.16, 20.65], [0.12, 6.11, 20.67], [0.02, 4.08, 22.62], [2.08, 6.17, 22.73], [1.99, 5.95, 24.67], [2.09, 4.1, 24.56], [0.13, 6.0, 24.79], [0.03, 8.02, 6.84], [2.09, 10.09, 6.79], [2.01, 10.0, 8.68], [2.07, 8.1, 8.7], [0.09, 10.07, 8.7], [0.03, 8.03, 10.73], [2.09, 10.09, 10.73], [1.99, 9.99, 12.7], [2.08, 8.11, 12.7], [0.11, 10.08, 12.7], [0.03, 8.03, 14.68], [2.09, 10.09, 14.68], [1.99, 9.99, 16.67], [2.08, 8.11, 16.67], [0.11, 10.08, 16.67], [0.03, 8.03, 18.65], [2.09, 10.09, 18.65], [1.98, 9.97, 20.58], [2.09, 8.11, 20.64], [0.13, 10.06, 20.65], [0.02, 8.02, 22.74], [2.09, 10.02, 22.65], [1.94, 10.05, 24.49], [2.13, 8.25, 24.99], [0.15, 10.13, 24.59], [0.04, 12.04, 6.84], [2.1, 14.1, 6.79], [2.02, 14.01, 8.68], [2.08, 12.11, 8.7], [0.1, 14.09, 8.7], [0.04, 12.04, 10.73], [2.1, 14.1, 10.73], [2.0, 14.01, 12.7], [2.09, 12.12, 12.7], [0.12, 14.1, 12.7], [0.04, 12.05, 14.68], [2.1, 14.1, 14.68], [2.0, 14.01, 16.67], [2.09, 12.12, 16.67], [0.12, 14.1, 16.67], [0.04, 12.05, 18.65], [2.1, 14.1, 18.65], [2.0, 13.97, 20.63], [2.09, 12.09, 20.64], [0.13, 14.08, 20.63], [0.05, 12.05, 22.62], [2.11, 14.05, 22.61], [2.1, 13.81, 24.66], [2.13, 12.05, 24.65], [0.11, 14.1, 24.55], [0.12, 15.76, 44.41], [2.11, 9.11, 43.81], [2.08, 0.72, 44.04], [2.12, 13.11, 43.92], [0.1, 10.11, 43.25], [2.11, 6.96, 42.74], [0.12, 16.05, 42.19], [0.1, 8.01, 42.15], [0.1, 4.11, 42.2], [2.08, 1.1, 41.65], [0.12, 13.88, 41.07], [2.1, 6.95, 40.44], [2.12, 15.0, 40.47], [2.12, 10.94, 40.49], [0.1, 7.97, 39.75], [2.1, 4.75, 39.41], [0.12, 13.85, 38.74], [0.1, 5.84, 38.74], [0.09, 1.82, 38.73], [2.13, 14.92, 38.1], [0.11, 11.66, 37.66], [2.1, 4.68, 37.03], [2.12, 12.73, 37.03], [2.11, 8.71, 37.03], [0.09, 5.75, 36.4], [2.1, 2.49, 35.96], [0.11, 11.57, 35.33], [0.09, 3.57, 35.33], [0.12, 15.59, 35.32], [2.12, 12.64, 34.69], [0.11, 9.38, 34.25], [2.09, 2.41, 33.62], [2.11, 10.46, 33.62], [2.1, 6.43, 33.62], [0.09, 3.48, 32.99], [2.09, 0.22, 32.55], [0.11, 9.3, 31.92], [0.08, 1.29, 31.92], [0.12, 13.32, 31.91], [2.11, 10.38, 31.21], [0.1, 7.21, 30.73], [2.09, 0.09, 30.22], [2.11, 8.24, 30.07], [2.1, 4.32, 30.21], [0.08, 1.2, 29.65], [2.12, 14.05, 28.89], [0.1, 7.12, 28.27], [0.12, 15.17, 28.43], [0.11, 11.04, 28.39], [2.12, 8.21, 27.63], [0.09, 4.98, 27.23], [2.12, 14.39, 26.47], [2.11, 5.96, 26.65], [2.1, 2.23, 27.26], [0.1, 15.87, 26.15]], "relaxed_positions_A": [[0.05, 16.05, 6.84], [2.07, 2.06, 6.79], [1.98, 1.97, 8.68], [2.05, 0.07, 8.7], [0.07, 2.05, 8.7], [0.01, 0.0, 10.73], [2.07, 2.06, 10.73], [1.97, 1.97, 12.7], [2.06, 0.08, 12.7], [0.09, 2.06, 12.7], [0.01, 0.01, 14.68], [2.07, 2.06, 14.68], [1.97, 1.97, 16.67], [2.06, 0.08, 16.67], [0.09, 2.06, 16.67], [0.01, 0.01, 18.65], [2.07, 2.06, 18.65], [1.96, 1.97, 20.6], [2.06, 0.1, 20.63], [0.1, 2.07, 20.62], [0.05, 16.02, 22.56], [2.09, 2.1, 22.57], [1.94, 2.04, 24.45], [2.08, 0.16, 24.59], [0.11, 1.97, 24.55], [0.02, 4.01, 6.84], [2.08, 6.08, 6.79], [1.99, 5.99, 8.68], [2.06, 4.08, 8.7], [0.08, 6.06, 8.7], [0.02, 4.02, 10.73], [2.08, 6.08, 10.73], [1.98, 5.98, 12.7], [2.07, 4.09, 12.7], [0.1, 6.07, 12.7], [0.02, 4.02, 14.68], [2.08, 6.08, 14.68], [1.98, 5.98, 16.67], [2.07, 4.09, 16.67], [0.1, 6.07, 16.67], [0.02, 4.02, 18.65], [2.08, 6.08, 18.65], [1.97, 6.01, 20.66], [2.07, 4.14, 20.65], [0.11, 6.1, 20.67], [0.01, 4.08, 22.64], [2.08, 6.16, 22.7], [1.98, 5.91, 24.72], [2.08, 4.08, 24.54], [0.12, 5.98, 24.78], [0.03, 8.02, 6.84], [2.09, 10.09, 6.79], [2.01, 10.0, 8.68], [2.07, 8.1, 8.7], [0.09, 10.07, 8.7], [0.03, 8.03, 10.73], [2.09, 10.09, 10.73], [1.99, 9.99, 12.7], [2.08, 8.11, 12.7], [0.11, 10.08, 12.7], [0.03, 8.03, 14.68], [2.09, 10.09, 14.68], [1.99, 9.99, 16.67], [2.08, 8.11, 16.67], [0.11, 10.08, 16.67], [0.03, 8.03, 18.65], [2.09, 10.09, 18.65], [1.97, 9.96, 20.61], [2.09, 8.11, 20.64], [0.12, 10.06, 20.65], [0.01, 8.01, 22.78], [2.09, 10.01, 22.65], [1.94, 10.05, 24.51], [2.12, 8.27, 25.0], [0.15, 10.14, 24.55], [0.04, 12.04, 6.84], [2.1, 14.1, 6.79], [2.02, 14.01, 8.68], [2.08, 12.11, 8.7], [0.1, 14.09, 8.7], [0.04, 12.04, 10.73], [2.1, 14.1, 10.73], [2.0, 14.01, 12.7], [2.09, 12.12, 12.7], [0.12, 14.1, 12.7], [0.04, 12.05, 14.68], [2.1, 14.1, 14.68], [2.0, 14.01, 16.67], [2.09, 12.12, 16.67], [0.12, 14.1, 16.67], [0.04, 12.05, 18.65], [2.1, 14.1, 18.65], [2.0, 13.96, 20.66], [2.09, 12.09, 20.64], [0.12, 14.07, 20.61], [0.05, 12.05, 22.64], [2.1, 14.07, 22.58], [2.09, 13.83, 24.68], [2.12, 12.06, 24.62], [0.11, 14.12, 24.54], [0.12, 15.82, 44.37], [2.11, 9.16, 43.77], [2.08, 0.78, 44.0], [2.12, 13.16, 43.88], [0.11, 10.16, 43.21], [2.11, 7.01, 42.7], [0.12, 16.1, 42.15], [0.1, 8.07, 42.11], [0.1, 4.16, 42.16], [2.08, 1.16, 41.61], [0.12, 13.93, 41.03], [2.11, 7.0, 40.4], [2.12, 15.05, 40.43], [2.12, 11.0, 40.44], [0.1, 8.03, 39.7], [2.11, 4.8, 39.37], [0.12, 13.9, 38.7], [0.1, 5.89, 38.69], [0.09, 1.87, 38.69], [2.13, 14.97, 38.06], [0.11, 11.71, 37.62], [2.1, 4.74, 36.99], [2.12, 12.78, 36.99], [2.11, 8.76, 36.99], [0.1, 5.81, 36.35], [2.1, 2.54, 35.92], [0.11, 11.62, 35.29], [0.09, 3.62, 35.29], [0.12, 15.65, 35.28], [2.12, 12.7, 34.65], [0.11, 9.43, 34.21], [2.1, 2.46, 33.58], [2.12, 10.51, 33.58], [2.11, 6.48, 33.58], [0.09, 3.53, 32.94], [2.09, 0.27, 32.51], [0.11, 9.35, 31.88], [0.09, 1.34, 31.88], [0.12, 13.37, 31.87], [2.12, 10.41, 31.19], [0.11, 7.27, 30.76], [2.09, 0.08, 30.17], [2.11, 8.27, 30.07], [2.11, 4.4, 30.2], [0.08, 1.17, 29.62], [2.12, 14.05, 28.9], [0.11, 7.15, 28.29], [0.11, 15.17, 28.39], [0.12, 11.04, 28.38], [2.12, 8.23, 27.7], [0.09, 5.02, 27.35], [2.11, 14.39, 26.46], [2.11, 5.96, 26.64], [2.1, 2.26, 27.26], [0.1, 15.86, 26.15]], "largest_force_eV_per_A": 0.042}, "run_times": ["structure search with the learned potential PET-MAD and D3 (155 atoms): 404 s on 16 vCPUs (AMD EPYC).", "r²SCAN+rVV10 potentials and edges of a bulk crystal in our DFT code, 2 runs (5 atoms): 6 to 17 s each on 16 vCPUs (AMD EPYC, Intel Xeon).", "HSE06 band edges of a bulk crystal in our DFT code (5 atoms): 19 s on 16 vCPUs (Intel Xeon).", "HSE06 band edges of a bulk crystal in our DFT code (5 atoms): 37 s on 16 vCPUs (Intel Xeon).", "r²SCAN+rVV10 relaxation of a slab in our DFT code, 5 runs (55 to 155 atoms): 134 to 1,668 s each on 16 vCPUs (Intel Xeon).", "r²SCAN+rVV10 single point of a slab in our DFT code, 5 runs (55 to 155 atoms): 78 to 295 s each on 16 vCPUs (Intel Xeon)."]}